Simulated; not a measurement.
{"material": "Fm-3m CoSi₂(111) on Pm-3m RbHgF₃(100)", "family": "metals on semiconductors and insulators", "design": {"substrate": "RbHgF3", "film": "CoSi2", "fit": 1}, "method": "One abrupt interface between two stoichiometric slabs in vacuum, at 0 K, with the film strained to the substrate. Indices are on the axes of each space group's standard setting. Each crystal was relaxed beforehand in r²SCAN+rVV10 in VASP. The learned potential PET-MAD ranked its faces and endings, and with D3 chose the arrangement, and but for magnetic metals and some other magnets set the film's thinning and inner displacements and each slab's far face, which DFT holds as they are. r²SCAN+rVV10 in our DFT code (PAW, 480 eV, dipole correction) relaxed up to 6 Å on each side of the interface, and the same atoms of each slab alone, for up to three pairs of endings. The values are those of the pair with the highest work of separation less the cost of its two cuts, which is the potential's less what the bare slabs gain in DFT. Band edges are those of the unstrained bulk crystals in HSE06, plus any spin–orbit shift from r²SCAN in VASP, lined up by the atoms' potentials in each slab's middle, and followed to the interface along any field there.", "check_against_measurements": {"summary": "The barriers were compared with published measurements on 249 pairs, whatever face was measured and with a pair's two barriers related by its measured gap, and were 0.45 eV off for electrons and 0.53 for holes (root mean square), with the largest misses on wide gaps. Their differences between two substrates under one metal beat predicting none, though for electrons only narrowly without the gaps of over 5 eV, but those between two metals on one substrate didn't: they were 0.44 eV off against 0.38, though 70% of those measured at 0.2 eV or more had the right sign. The works were compared with those of 62 pairs, mostly from liquid drops on ceramics or glass and then raised by 28% (the median by which the solid metals' calculated surface energies exceed their liquids' measured surface tensions), and were 0.76 J/m² too high on average, most of all on nitrides, SiC and diamond, and their differences were worse than predicting none (1.04 against 0.54 J/m²). The dipole is unchecked. Where two metals' barriers were calculated to differ by 0.65 eV or more, the measured difference was typically a third of that, so a ranking of metals is the calculation's, and may not hold in real contacts. The 25 electron barriers that were calculated at 0.6 eV or less, with 1.5 eV or more for holes, were 0.5 eV too low on average. About a fifth of the library was added after this comparison: most of its magnets, ordered alloys and semimetals, every crystal of over 24 atoms, and those with Pr, Nd or a noble gas. Eleven electron barriers with those metals, seven of them Cr's, were then 0.77 eV off, or 0.43 without Cr on BN, which was 2.2 eV too low. Three more were stopped unfinished.", "properties": {"electron barrier": {"bar": "missed, with an error in a change of substrate of 0.63 eV, against a bar of 0.40 and 1.31 for predicting no change", "least_change_taken_as_resolved": "0.65 eV"}, "hole barrier": {"bar": "missed, with an error in a change of substrate of 0.80 eV, against a bar of 0.40 and 1.71 for predicting no change", "least_change_taken_as_resolved": "0.8 eV"}}, "failed": {"a barrier's change between two metals on one substrate": "an error of 0.44 eV, against a bar of 0.40 and 0.38 for predicting no change", "work of separation": "an error in a change of 1.04 J/m², against a bar of 0.45 and 0.54 for predicting no change"}}, "known_limit": "Against measurements of liquid metals on crystals with a gap, this method's works of separation did worse than predicting no change. They are those of ideal, clean faces, and can be many times the measured ones, above all on diamond, SiC and nitrides.", "warnings": ["Nothing tests how far the two crystals would react in time, or whether this interface could be grown. Other faces, endings or oxygen contents can give very different values."], "caution": "Some of these results are doubtful; see the notes after them.", "substrate": {"formula": "RbHgF3", "space_group": "Pm-3m", "lattice_lengths_A": [4.53, 4.53, 4.53], "face": "(100)", "cells_in_the_ending": 1, "outer_planes_before_relaxing": "HgF₂, RbF at 2.3 Å", "on_the_relaxed_bare_face": "each element's outermost atom lies at a depth of 0.0 Å for F, 0.1 Å for Hg and 2.5 Å for Rb", "hse06_gap_eV": 2.22, "r2scan_rvv10_gap_without_spin_orbit_coupling_eV": 1.08, "spin_orbit_coupling_included": true, "bare_ionisation_energy_eV": 6.61, "bare_electron_affinity_eV": 4.39}, "film": {"formula": "CoSi2", "space_group": "Fm-3m", "lattice_lengths_A": [5.308, 5.308, 5.308], "face": "(111)", "cells_in_the_ending": 1, "outer_planes_before_relaxing": "Si, Co at 0.8 Å, Si at 1.5 Å", "on_the_relaxed_bare_face": "each element's outermost atom lies at a depth of 0.0 Å for Si and 0.6 Å for Co", "note": "The lattice lengths are the unstrained crystal's, and the bare levels the strained film's.", "bare_work_function_eV": 5.22}, "fit": "5 cells of CoSi₂(111) on 3 of RbHgF₃(100), with [1-21] along [011], in 61.5 Å² and 135 atoms; the film is strained by +2.4% and −1.5% in the plane and −0.1% along its normal", "values": {"electron_barrier_eV": -0.06, "hole_barrier_eV": 2.29, "work_of_separation_J_per_m2": 2.77, "shortest_distance_across_A": 1.65, "interface_dipole_eV": 0.9}, "standard_errors": {"electron_barrier_eV": 0.2, "hole_barrier_eV": 0.2, "interface_dipole_eV": 0.2}, "definitions": {"electron_barrier_eV": "The substrate's conduction edge less the Fermi level.", "hole_barrier_eV": "The Fermi level less the substrate's valence edge.", "work_of_separation_J_per_m2": "The energy to part the interface into two relaxed slabs, with the film still strained.", "shortest_distance_across_A": "The shortest distance between an atom of the substrate and one of the film.", "interface_dipole_eV": "How far joining raises the film's levels against the substrate's, from where a common vacuum level puts them.", "standard_errors": "Rough allowances for tied endings, a field in a slab, charge in r²SCAN's bands or a semimetal's gap on the k-mesh. They aren't statistical, and leave out the method's own error."}, "search": ["the learned potential PET-MAD, with D3's dispersion, relaxed 32 placings of 2 pairs of endings, and has a work of separation of 2.76 J/m² for this one", "RbHgF₃ ends, before relaxing and in one cell of its face, in HgF₂, RbF at 2.3 Å", "CoSi₂ ends, before relaxing and in one cell of its face, in Si, Co at 0.8 Å, Si at 1.5 Å"], "other_endings": [], "bonding": "shortest distance across 1.65 Å (Si–F, the film's atom first); contacts within 1.17 times their covalent radii and 0.7 Å of both atoms' shortest: Si–F 6.5 per nm² at 1.65–1.66 Å, Co–Hg 4.9 per nm² at 2.50–2.53 Å, Si–Hg 1.6 per nm² at 2.83 Å", "structure": {"cell_A": [[4.53, 4.53, 0.0], [-9.059, 4.53, 0.0], [0.0, 0.0, 46.08]], "symbols": "Rb F Hg F F Rb F Hg F F Rb F Hg F F Rb F Hg F F Rb F Hg F F Rb F Hg F F Rb F Hg F F Rb F Hg F F Rb F Hg F F Rb F Hg F F Rb F Hg F F Rb F Hg F F Rb F Hg F F Rb F Hg F F Rb F Hg F F Si Co Si Si Co Si Si Co Si Si Co Si Si Co Si Si Co Si Si Co Si Si Co Si Si Co Si Si Co Si Si Co Si Si Co Si Si Co Si Si Co Si Si Co Si Si Co Si Si Co Si Si Co Si Si Co Si Si Co Si", "substrate_atoms": 75, "positions_from_the_learned_potential_A": [[-4.54, 4.52, 7.2], [-2.28, 6.8, 6.78], [-2.27, 6.79, 9.0], [-4.54, 6.78, 9.12], [-2.29, 4.53, 9.12], [-4.54, 4.52, 11.36], [-2.26, 6.8, 11.27], [-2.26, 6.79, 13.53], [-4.53, 6.79, 13.53], [-2.26, 4.53, 13.53], [-4.53, 4.53, 15.8], [-2.26, 6.79, 15.8], [-2.26, 6.79, 18.06], [-4.53, 6.79, 18.06], [-2.26, 4.53, 18.06], [-4.53, 4.53, 20.33], [-2.26, 6.79, 20.33], [-2.26, 6.79, 22.59], [-4.53, 6.79, 22.59], [-2.26, 4.53, 22.59], [-4.51, 4.54, 24.11], [-1.83, 7.45, 24.98], [-2.49, 6.64, 26.88], [-4.43, 6.75, 25.58], [-2.25, 4.74, 25.52], [4.52, 4.52, 7.2], [2.25, 2.27, 6.78], [2.26, 2.26, 9.0], [-0.01, 2.25, 9.12], [-6.82, 4.53, 9.12], [-4.54, 9.05, 11.36], [2.26, 2.27, 11.27], [2.26, 2.26, 13.53], [-0.0, 2.26, 13.53], [-6.79, 4.53, 13.53], [0.0, 0.0, 15.8], [2.26, 2.26, 15.8], [2.26, 2.26, 18.06], [-0.0, 2.26, 18.06], [-6.79, 4.53, 18.06], [0.0, 0.0, 20.33], [2.26, 2.26, 20.33], [2.26, 2.26, 22.59], [-0.0, 2.26, 22.59], [-6.79, 4.53, 22.59], [-0.12, 0.15, 24.63], [-7.08, 6.43, 25.02], [-6.01, 5.93, 26.93], [-0.6, 2.29, 27.41], [-8.41, 4.44, 27.36], [-0.01, 4.52, 7.2], [-2.28, 2.27, 6.78], [-2.27, 2.26, 9.0], [-0.01, 6.78, 9.12], [2.24, 4.53, 9.12], [-0.01, 4.52, 11.36], [-2.26, 2.27, 11.27], [-2.26, 2.26, 13.53], [-0.0, 6.79, 13.53], [2.26, 4.53, 13.53], [-0.0, 4.53, 15.8], [-2.26, 2.26, 15.8], [-2.26, 2.26, 18.06], [-0.0, 6.79, 18.06], [2.26, 4.53, 18.06], [-0.0, 4.53, 20.33], [-2.26, 2.26, 20.33], [-2.26, 2.26, 22.59], [-0.0, 6.79, 22.59], [2.26, 4.53, 22.59], [0.24, 4.35, 24.7], [-2.62, 2.03, 25.0], [-3.1, 3.16, 26.88], [-0.1, 5.29, 27.32], [2.24, 3.88, 27.42], [2.21, 5.44, 39.3], [0.69, 3.92, 38.68], [0.07, 6.02, 37.92], [0.7, 3.93, 36.39], [0.07, 6.03, 35.62], [2.17, 5.4, 34.86], [0.06, 6.04, 33.31], [2.23, 5.45, 32.48], [0.73, 3.85, 32.05], [1.75, 5.56, 30.23], [0.25, 3.96, 29.95], [-0.27, 5.98, 28.81], [-5.04, 3.63, 39.3], [-2.03, 6.64, 38.68], [-7.18, 4.21, 37.92], [-2.02, 6.65, 36.39], [-7.17, 4.21, 35.62], [-5.08, 3.59, 34.86], [-7.17, 4.16, 33.36], [-5.13, 3.57, 32.53], [-2.17, 6.62, 31.73], [-5.36, 3.67, 30.23], [-2.39, 6.74, 29.39], [-7.72, 4.34, 28.87], [-1.41, 4.54, 39.3], [-2.94, 3.01, 38.68], [-3.55, 5.11, 37.92], [-2.93, 3.02, 36.39], [-3.55, 5.12, 35.62], [-1.45, 4.5, 34.86], [-3.55, 5.07, 33.31], [-1.44, 4.49, 32.41], [-3.08, 3.02, 31.73], [-1.86, 4.63, 30.14], [-3.31, 3.07, 29.36], [-3.94, 5.2, 28.82], [1.3, 1.82, 39.3], [-0.22, 0.29, 38.68], [-0.84, 2.4, 37.92], [-0.21, 0.31, 36.39], [-0.83, 2.4, 35.62], [1.26, 1.78, 34.86], [-0.85, 2.43, 33.36], [1.3, 1.77, 32.65], [-0.17, 0.22, 32.07], [0.99, 1.84, 30.38], [-0.67, 0.36, 29.98], [-1.07, 2.39, 28.99], [-4.13, 7.26, 39.3], [-5.65, 5.73, 38.68], [2.79, 3.3, 37.92], [-5.65, 5.74, 36.39], [2.79, 3.31, 35.62], [-4.17, 7.22, 34.86], [2.8, 3.31, 33.38], [-4.21, 7.14, 32.58], [-5.77, 5.67, 31.77], [-4.46, 7.28, 30.3], [-6.05, 5.79, 29.43], [2.34, 3.47, 29.01]], "relaxed_positions_A": [[-4.54, 4.52, 7.2], [-2.28, 6.8, 6.78], [-2.27, 6.79, 9.0], [-4.54, 6.78, 9.12], [-2.29, 4.53, 9.12], [-4.54, 4.52, 11.36], [-2.26, 6.8, 11.27], [-2.26, 6.79, 13.53], [-4.53, 6.79, 13.53], [-2.26, 4.53, 13.53], [-4.53, 4.53, 15.8], [-2.26, 6.79, 15.8], [-2.26, 6.79, 18.06], [-4.53, 6.79, 18.06], [-2.26, 4.53, 18.06], [-4.53, 4.53, 20.33], [-2.26, 6.79, 20.33], [-2.26, 6.79, 22.59], [-4.53, 6.79, 22.59], [-2.26, 4.53, 22.59], [-4.52, 4.53, 24.11], [-1.83, 7.43, 24.93], [-2.49, 6.62, 26.86], [-4.41, 6.75, 25.52], [-2.25, 4.73, 25.47], [4.52, 4.52, 7.2], [2.25, 2.27, 6.78], [2.26, 2.26, 9.0], [-0.01, 2.25, 9.12], [-6.82, 4.53, 9.12], [-4.54, 9.05, 11.36], [2.26, 2.27, 11.27], [2.26, 2.26, 13.53], [0.0, 2.26, 13.53], [-6.79, 4.53, 13.53], [0.0, 0.0, 15.8], [2.26, 2.26, 15.8], [2.26, 2.26, 18.06], [0.0, 2.26, 18.06], [-6.79, 4.53, 18.06], [0.0, 0.0, 20.33], [2.26, 2.26, 20.33], [2.26, 2.26, 22.59], [0.0, 2.26, 22.59], [-6.79, 4.53, 22.59], [-0.12, 0.16, 24.64], [-7.07, 6.46, 24.96], [-5.96, 5.93, 26.91], [-0.6, 2.32, 27.4], [-8.34, 4.46, 27.33], [-0.01, 4.52, 7.2], [-2.28, 2.27, 6.78], [-2.27, 2.26, 9.0], [-0.01, 6.78, 9.12], [2.24, 4.53, 9.12], [-0.01, 4.52, 11.36], [-2.26, 2.27, 11.27], [-2.26, 2.26, 13.53], [0.0, 6.79, 13.53], [2.26, 4.53, 13.53], [0.0, 4.53, 15.8], [-2.26, 2.26, 15.8], [-2.26, 2.26, 18.06], [0.0, 6.79, 18.06], [2.26, 4.53, 18.06], [0.0, 4.53, 20.33], [-2.26, 2.26, 20.33], [-2.26, 2.26, 22.59], [0.0, 6.79, 22.59], [2.26, 4.53, 22.59], [0.24, 4.33, 24.7], [-2.57, 2.01, 24.94], [-3.08, 3.17, 26.87], [-0.08, 5.33, 27.3], [2.25, 3.84, 27.4], [2.2, 5.46, 39.32], [0.67, 3.93, 38.7], [0.06, 6.03, 37.94], [0.68, 3.94, 36.41], [0.06, 6.04, 35.64], [2.16, 5.42, 34.88], [0.04, 6.05, 33.34], [2.19, 5.46, 32.47], [0.68, 3.85, 32.08], [1.78, 5.58, 30.2], [0.28, 3.96, 29.96], [-0.26, 5.97, 28.81], [-5.05, 3.65, 39.32], [-2.05, 6.65, 38.7], [-7.19, 4.22, 37.94], [-2.04, 6.66, 36.41], [-7.19, 4.23, 35.64], [-5.09, 3.6, 34.88], [-7.19, 4.17, 33.36], [-5.14, 3.58, 32.53], [-2.17, 6.62, 31.74], [-5.37, 3.67, 30.23], [-2.39, 6.74, 29.38], [-7.74, 4.34, 28.87], [-1.43, 4.55, 39.32], [-2.95, 3.02, 38.7], [-3.57, 5.13, 37.94], [-2.94, 3.04, 36.41], [-3.56, 5.13, 35.64], [-1.47, 4.51, 34.88], [-3.57, 5.07, 33.33], [-1.46, 4.5, 32.43], [-3.09, 3.02, 31.74], [-1.84, 4.63, 30.15], [-3.31, 3.09, 29.36], [-3.93, 5.21, 28.84], [1.29, 1.83, 39.32], [-0.23, 0.31, 38.7], [-0.85, 2.41, 37.94], [-0.22, 0.32, 36.41], [-0.85, 2.42, 35.64], [1.25, 1.79, 34.88], [-0.89, 2.43, 33.38], [1.27, 1.77, 32.66], [-0.21, 0.23, 32.08], [1.02, 1.84, 30.37], [-0.66, 0.36, 29.97], [-1.05, 2.4, 28.98], [-4.15, 7.27, 39.32], [-5.67, 5.74, 38.7], [2.77, 3.31, 37.94], [-5.66, 5.75, 36.41], [2.78, 3.32, 35.64], [-4.19, 7.23, 34.88], [2.77, 3.32, 33.39], [-4.22, 7.15, 32.6], [-5.79, 5.68, 31.78], [-4.46, 7.28, 30.3], [-6.03, 5.78, 29.42], [2.36, 3.47, 29.0]], "largest_force_eV_per_A": 0.023}, "notes_on_the_results": {"warnings": ["The Fermi level has reached r²SCAN's own conduction band, whose carriers hold it back, so the barriers are less sure. The edges are read just behind the relaxed atoms.", "A negative barrier's size isn't reliable, since the edges were corrected after the charge had settled, and the k-mesh misses the band's extremum. It means that there is little or no barrier, and that the other is about the gap.", "The joined cell has rearranged, moving an atom of F in RbHgF₃ by 1.7 Å, and another search could end elsewhere.", "The crystals have begun to react or mix, and the values include that. These atoms have lost at least half of their shortest bonds to their own crystal, and are bonded to the other: 2 F of RbHgF₃ (from Hg to Si)."]}, "run_times": ["structure search with the learned potential PET-MAD and D3 (135 atoms): 319 s on 16 vCPUs (AMD EPYC).", "r²SCAN+rVV10 potentials and edges of a bulk crystal in our DFT code (5 atoms): 4 s on 16 vCPUs (AMD EPYC).", "HSE06 band edges of a bulk crystal in our DFT code (5 atoms): 5 s on 16 vCPUs (AMD EPYC).", "r²SCAN+rVV10 relaxation of a slab in our DFT code, 3 runs (60 to 135 atoms): 80 to 441 s each on 16 vCPUs (AMD EPYC).", "r²SCAN+rVV10 single point of a slab in our DFT code, 3 runs (60 to 135 atoms): 78 to 343 s each on 16 vCPUs (AMD EPYC)."]}